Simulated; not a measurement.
{"reaction": "Ta(CH3O)2(NH2)3 + NH3 → Ta(CH3O)(NH2)4 + CH3OH", "what": "Protolysis in the gas: the NH2 of NH3 takes the place of CH3O on Ta, and that leaves with its H.", "about": "One reaction of two uncharged molecules in the gas. The first is a precursor for atomic layer or chemical vapour deposition, a fragment of one or the product of its earlier exchanges, and the other a co-reactant, etchant, by-product or radical that it may meet. Such reactions run where doses overlap, and are only analogues of those on a surface. The reaction was listed by rule, so the same pair may react faster in another way, and its molecules may never have been made. Each is taken as a monomer, though some, such as BH3 and many of Al's, dimerise. Formulas show which atoms are joined, and no multiple bonds.", "method": {"program": "PySCF 2.15.1, in Gaussian basis sets with density fitting. Elements beyond Kr have scalar-relativistic core potentials, and lighter ones no relativity.", "search": "The learned potential OrbMol-v2 searched each molecule's shapes, conformers and spins. It sought the path from random guesses with the bonds half made, and by drawing the free molecules together, and followed each saddle down on both sides. Isomers of one complex are taken to interconvert freely.", "structures": "The lowest few forms of each molecule and the lowest path's saddles were relaxed in ωB97X-D3(BJ), in def2-TZVP with def2-SVP on C and H. So were that path's intermediates, and the reactants' complex and the deepest one where the potential binds them by over 34 kJ/mol, in one whole spin. That functional also gave the harmonic vibrations (by finite differences), the dipoles, the Mayer bond orders and the Hirshfeld charges, whose free atoms are spherical, spin-restricted Hartree–Fock ones.", "energies": "Single points on those structures in def2-TZVPD, with no counterpoise correction. ωB97M-V is the main method, and each molecule has the spin that is lowest in it. Open shells are unrestricted, and so is a singlet saddle, pair's complex or molecule with a partly filled d shell, where ωB97X-D3(BJ) finds that lower. Those states were tested for stability only in that functional, from which the others start. The d⁰ molecules of Cr, Ru and Os were tested too, unless a doubt says otherwise, but are taken as open shells only where all four functionals prefer that by 8 kJ/mol or more, since exact exchange favours it. Other singlet molecules are restricted and untested. r²SCAN has no exact exchange, and usually puts barriers too low. Spin–orbit coupling is left out, but for the levels of free O, OH and halogen atoms, which are from separate first-order PBE0 runs in our DFT code.", "CCSD(T)": "On restricted Hartree–Fock orbitals with a frozen core, in def2-TZVPP, plus MP2's change on going to def2-QZVPP. It isn't extrapolated to a complete basis. Transition metals' outer s and p shells, and the d shells of Ga to Br and In to I, are correlated in these valence bases with no counterpoise correction, which overbinds their saddles and complexes (by up to 26 kJ/mol, or 39%, in a few tests in MP2).", "thermal_terms": "Ideal gases at 1 bar, of rigid rotors with unscaled harmonic vibrations, each in one conformer. The entropy of modes under about 100 cm⁻¹ is damped by Grimme's formula. All the methods share these terms.", "rates": "Transition-state theory from the free reactants over each saddle, with Eckart's tunnelling. That is in series with their meeting, as hard spheres 5 Å across, and with the products' parting, by detailed balance with such a meeting (or for a single product, with its falling apart at kT/h). They're forward rates, in the limit of high pressure, with any complex in a steady state. An error of 10 kJ/mol changes one eightfold at 300 °C. The shared entropies' error can be tenfold too, and isn't in the spread."}, "known_errors": ["Against measurements on small molecules, ωB97M-V missed three of our five marks. Its reaction enthalpies are off by 7 kJ/mol on average (8%) in 27 cases with no transition metal, which passed, and by 20 (24%) in 14 with one, which missed. Its 16 rates of abstraction are off threefold on average, which passed. Its 12 other rates are off twentyfold, and their changes between like cases by 106%, which missed. The worst are its only two of transition metals: Ti(NMe2)4 with NH3 is ten million times too slow, for no known reason, and Fe(CO)4 with H2, which changes spin, 20,000 times too fast. Its 20 activation energies are off by 7 kJ/mol (42%), which missed. In that order CCSD(T), which lacks that Ti case, is off by 6%, 16%, elevenfold, eightfold and 21%. Four more cases have no calculated rate. Nearly all the rates are of silanes and germanes, and none is of Mo, W, Ru, Rh or Ir, nor of an exchange between centres, a silylation, an addition to an oxo or a transfer of O.", "In 47 random cases with a rate, most of them small, a separate search from other random starts gave one over ten times higher in 1 (2%), by 300,000 times, and over ten times lower in 2.", "DFT refines only the potential's lowest saddle for a stage, unless that fails. "], "molecules": {"Ta(CH3O)2(NH2)3": {"spin": "singlet", "reacting_bonds": ["Ta–O 1.89 Å, order 1.10"], "charges_e": ["Ta +0.76"], "dipole_D": 0.77, "symmetry_number": 2}, "NH3": {"spin": "singlet", "reacting_bonds": ["H–N 1.01 Å, order 1.00"], "dipole_D": 1.7, "symmetry_number": 3}, "Ta(CH3O)(NH2)4": {"spin": "singlet", "reacting_bonds": ["Ta–N 2.01 Å, order 1.13"], "charges_e": ["Ta +0.76"], "dipole_D": 0.59, "symmetry_number": 1}, "CH3OH": {"spin": "singlet", "reacting_bonds": ["H–O 0.96 Å, order 0.98"], "dipole_D": 1.78, "symmetry_number": 1}}, "reaction_enthalpy_at_298_K_kJ_mol": {"ωB97M-V": 82.5, "PW6B95-D3(BJ)": 85.6, "PBE0-D3(BJ)": 82.2, "r²SCAN-D4": 86.8, "CCSD(T)": 84.8, "range": "4.6 kJ/mol, 5% of their mean size", "signs": "agree"}, "of_which_zero_point_kJ_mol": 1.1, "reaction_entropy_at_298_K_J_mol_K": 18.2, "ωB97M-V_reaction_free_energy_at_1_bar_kJ_mol": {"100 °C": 75.0, "200 °C": 72.1, "300 °C": 69.0, "400 °C": 65.7}, "paths": [{"whole_spin": "singlet", "tries": 200, "path": "The lowest found. A lower one may exist.", "stages": [{"saddle_between": "the reactants' complex and the products' complex, by descents on the potential, whose saddle is like this one", "imaginary_mode_cm-1": "876i", "enthalpy_over_the_free_reactants_at_298_K_kJ_mol": {"ωB97M-V": 43.7, "PW6B95-D3(BJ)": 49.8, "PBE0-D3(BJ)": 38.8, "r²SCAN-D4": 35.5, "range": "14.3 kJ/mol, 34% of their mean size", "signs": "agree"}, "of_which_zero_point_kJ_mol": 3.4, "entropy_at_298_K_J_mol_K": -174.1, "parting": ["Ta–O 2.25 Å, order 0.45", "H–N 1.36 Å, order 0.41"], "forming": ["Ta–N 2.21 Å, order 0.69", "H–O 1.16 Å, order 0.54"], "charge_on_the_first_reactants_atoms_e": -0.01, "structure_Å": "Ta 0.00 0.00 0.00; C -0.22 2.98 -0.98; H 0.31 3.90 -0.68; H -0.17 2.91 -2.08; H -1.29 3.10 -0.70; O 0.35 1.87 -0.37; C 2.98 0.43 -1.20; H 3.38 0.59 -0.18; H 3.79 0.00 -1.82; H 2.70 1.41 -1.60; O 1.88 -0.45 -1.15; N -1.57 0.67 1.02; H -2.32 0.09 1.37; H -1.70 1.63 1.30; N -0.85 -1.82 -0.16; H -0.68 -2.53 0.54; H -1.54 -2.13 -0.83; N 1.21 -0.49 1.50; H 1.00 -0.32 2.47; H 2.12 -0.92 1.39; N -0.24 -0.08 -2.19; H 1.08 -0.30 -1.97; H -0.47 0.78 -2.68; H -0.73 -0.85 -2.63"}], "lowest_complexes_found": [{"what": "the reactants' complex", "enthalpy_over_the_free_reactants_at_298_K_kJ_mol": {"ωB97M-V": -24.5, "PW6B95-D3(BJ)": -19.7, "PBE0-D3(BJ)": -22.1, "r²SCAN-D4": -24.6, "range": "4.9 kJ/mol, 22% of their mean size", "signs": "agree"}, "entropy_at_298_K_J_mol_K": -144.1, "parting": ["Ta–O 1.97 Å, order 0.96", "H–N 1.01 Å, order 0.95"], "forming": ["Ta–N 2.37 Å, order 0.40", "H–O 2.37 Å, order 0.00"], "charge_on_the_first_reactants_atoms_e": -0.24}]}], "rates": {"°C": [100, 200, 300, 400], "log10_rate_constant_cm3_per_molecule_and_s": {"ωB97M-V": [-21.6, -20.0, -18.9, -18.2], "PW6B95-D3(BJ)": [-22.4, -20.7, -19.5, -18.6], "PBE0-D3(BJ)": [-20.9, -19.5, -18.5, -17.8], "r²SCAN-D4": [-20.7, -19.1, -18.2, -17.5], "range": [1.7, 1.6, 1.3, 1.1]}, "ωB97M-V_log10_chance_per_collision": [-12.3, -10.8, -9.8, -9.0], "ωB97M-V_limited_at_300_°C_by": "a saddle", "ωB97M-V_tunnelling_factor_at_the_highest_saddle": [1.0, 1.0, 1.0, 1.0]}, "run_times": ["search over shapes, conformers and spins, with the learned potential OrbMol-v2, 4 runs (4 to 20 atoms): 12 to 128 s each on 4 vCPUs (AMD EPYC).", "ωB97X-D3(BJ) relaxations and vibrations, and single points in four functionals, in PySCF, 2 runs (18 to 20 atoms): 1,612 to 2,833 s each on 8 vCPUs (AMD EPYC).", "ωB97X-D3(BJ) relaxations and vibrations, and single points in four functionals, in PySCF, 2 runs (4 to 6 atoms): 16 to 31 s each on 4 vCPUs (AMD EPYC).", "search for a reaction's path, with the learned potential OrbMol-v2, 2 runs (24 atoms): 1,224 to 1,373 s each on 16 vCPUs (AMD EPYC).", "ωB97X-D3(BJ) saddle search and vibrations, and single points in four functionals, in PySCF (24 atoms): 2,180 s on 16 vCPUs (AMD EPYC).", "ωB97X-D3(BJ) relaxation of a complex, its vibrations, and single points in four functionals, in PySCF (24 atoms): 2,501 s on 16 vCPUs (AMD EPYC).", "CCSD(T) in a triple-zeta basis, and MP2 in that and a quadruple-zeta one, in PySCF, 2 runs (18 to 20 atoms): 3,744 to 8,490 s each on 32 vCPUs (AMD EPYC).", "CCSD(T) in a triple-zeta basis, and MP2 in that and a quadruple-zeta one, in PySCF, 2 runs (4 to 6 atoms): 8 to 21 s each on 4 vCPUs (AMD EPYC)."]}